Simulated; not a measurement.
{"series": "Adsorption of oxidants on β-Si₃N₄(10-10) with 4.5 NH₂ and 4.5 NH per nm²", "what_changes": "the oxidant", "about": "These values are gathered from the members' own records, and the series may have further members that aren't given here. A pair of members is compared in the methods that have both. The methods disagree on it if two put it in opposite orders, each by more than any stated margin, and it's otherwise too close to tell if one is within that margin. Signs are counted likewise. A percentage is null where the mean size is within the margin. Agreement between methods doesn't show that they're right.", "quantities": [{"quantity": "adsorption energy, in eV", "methods_and_checks": ["Plane-wave PAW DFT, with one adsorbate in a periodic slab's cell. A learned potential proposed the poses, r²SCAN+rVV10 relaxed the best, and the other functionals took its lowest structure, which they relaxed again on metals and left as it was elsewhere, so another form may be lower in them. Each value is for the lowest structure found in which the adsorbate stays whole, counted from the clean slab and the free adsorbate, and is negative for binding. A member that reacted in every start, or in effect in its lowest structure, is missing. Reactions weren't searched for and no barrier was calculated, so a member with no remark on a lower product may be only metastable too. Members can also differ in their cell, as each one's coverage shows, and unlike surfaces in their slab's thickness and in how fully they're ended."], "members": [{"member": "H2O", "note": "0.8 per nm²; hydrogen-bonded; its class is unchecked against measurements", "r²SCAN+rVV10": -0.6, "rev-vdW-DF2": -0.57, "RPBE-D3": -0.55, "HSE06-D3": -0.59, "ωB97M-V": -0.54}, {"member": "O2", "note": "0.8 per nm²; no bond to the surface; the search also met a lower product of a reaction, at -0.24 eV in r²SCAN+rVV10; its class is unchecked against measurements", "r²SCAN+rVV10": -0.17, "rev-vdW-DF2": -0.14, "RPBE-D3": -0.15, "HSE06-D3": -0.14, "ωB97M-V": -0.16}, {"member": "O3", "note": "0.8 per nm²; hydrogen-bonded; the search also met a lower product of a reaction, at -1.53 eV in r²SCAN+rVV10; its class is unchecked against measurements; its own record has a doubt", "r²SCAN+rVV10": -0.75, "rev-vdW-DF2": -0.79, "RPBE-D3": -0.67, "HSE06-D3": -0.23}], "agreement": {"margin": 0.05, "all methods": {"on_each_member's_sign": {"agree": 3, "disagree": 0}, "on_each_pair's_order": {"agree": 2, "disagree": 1}}, "rev-vdW-DF2 against r²SCAN+rVV10": {"on_each_member's_sign": {"agree": 3, "disagree": 0}, "on_each_pair's_order": {"agree": 3, "disagree": 0}, "mean_difference": 0.00667, "mean_absolute_difference_as_percent_of_the_mean_size": 6.6, "mean_absolute_difference_in_changes_between_members_as_percent_of_their_mean_size": 12.1}, "RPBE-D3 against r²SCAN+rVV10": {"on_each_member's_sign": {"agree": 3, "disagree": 0}, "on_each_pair's_order": {"agree": 3, "disagree": 0}, "mean_difference": 0.05, "mean_absolute_difference_as_percent_of_the_mean_size": 9.9, "mean_absolute_difference_in_changes_between_members_as_percent_of_their_mean_size": 10.3}, "HSE06-D3 against r²SCAN+rVV10": {"on_each_member's_sign": {"agree": 3, "disagree": 0}, "on_each_pair's_order": {"agree": 2, "disagree": 1}, "mean_difference": 0.187, "mean_absolute_difference_as_percent_of_the_mean_size": 36.8, "mean_absolute_difference_in_changes_between_members_as_percent_of_their_mean_size": 87.9}, "ωB97M-V against r²SCAN+rVV10": {"on_each_member's_sign": {"agree": 2, "disagree": 0}, "on_each_pair's_order": {"agree": 1, "disagree": 0}, "mean_difference": 0.035, "mean_absolute_difference_as_percent_of_the_mean_size": 9.1, "mean_absolute_difference_in_changes_between_members_as_percent_of_their_mean_size": 11.6}}}]}